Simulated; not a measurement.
{"series": "The ideal strength of D0₂₂ NbAl3 in tension along [1 0 0], by pressure", "what_changes": "the hydrostatic pressure", "about": "These values are gathered from the members' own records, and the series may have further members that aren't given here. A pair of members is compared in the methods that have both. The methods disagree on it if two put it in opposite orders, each by more than any stated margin, and it's otherwise too close to tell if one is within that margin. Signs are counted likewise. A percentage is null where the mean size is within the margin. Agreement between methods doesn't show that they're right.", "quantities": [{"quantity": "the peak stress, in GPa", "methods_and_checks": [{"for": ["-2 GPa", "4 GPa", "8 GPa"], "about": "The ideal strength is the first peak of the true stress against the engineering strain, along a path that keeps the cell's periodicity and the symmetry that the load leaves. It is an upper bound for a crystal with no defects, and real ones usually fail far below it. Each functional followed its own path in VASP 6.6.1 (a patched build). Values of this sort haven't been checked against measurements."}, {"for": ["0 GPa"], "about": "The ideal strength is the first peak of the true stress against the engineering strain, along a path that keeps the cell's periodicity and the symmetry that the load leaves. It is an upper bound for a crystal with no defects, and real ones usually fail far below it. Each functional followed its own path in VASP 6.6.1 (a patched build). On the cases calculated so far, the main method missed its check against published measurements, most of them taken from abstracts or at second hand: the limit in tension should be at least the strength of the best whiskers, nanowires and sheets, and was 2.4 times that at the median of 31 axes. But it was over 10% below in 5, mostly fcc metals along [1 1 0], whose measurements are themselves doubtful. Over all, the order was right in 84% of the pairs whose measurements differ by over 30%."}], "members": [{"member": "-2 GPa", "note": "In r²SCAN the path becomes unstable at about 14.5% strain and 23.4 GPa, which is 98% of its highest stress, by a soft phonon at q = (0.5, 0.5, 0). Beyond that the crystal would leave this path. It may fail there, or turn into a less symmetric form that carries more, which wasn't followed.", "r2SCAN": 23.8, "PBEsol": 20.9, "RPBE": 19.5}, {"member": "0 GPa", "note": "In r²SCAN the path becomes unstable at about 14.5% strain and 24.4 GPa, which is 98% of its highest stress, by a soft phonon at q = (0.5, 0.5, 0). Beyond that the crystal would leave this path. It may fail there, or turn into a less symmetric form that carries more, which wasn't followed.", "r2SCAN": 24.8, "PBEsol": 21.8, "RPBE": 20.6}, {"member": "4 GPa", "note": "In r²SCAN the path becomes unstable at about 14.4% strain and 26.1 GPa, which is 98% of its highest stress, by a soft phonon at q = (0.5, 0.5, 0). Beyond that the crystal would leave this path. It may fail there, or turn into a less symmetric form that carries more, which wasn't followed.", "r2SCAN": 26.6, "PBEsol": 23.6, "RPBE": 22.4}, {"member": "8 GPa", "note": "In r²SCAN the path becomes unstable at about 14.4% strain and 27.9 GPa, which is 98% of its highest stress, by a soft phonon at q = (0.5, 0.5, 0). Beyond that the crystal would leave this path. It may fail there, or turn into a less symmetric form that carries more, which wasn't followed.", "r2SCAN": 28.4, "PBEsol": 25.2, "RPBE": 24.1}], "agreement": {"margin": 0.2, "all methods": {"on_each_member's_sign": {"agree": 4, "disagree": 0}, "on_each_pair's_order": {"agree": 6, "disagree": 0}}, "PBEsol against r2SCAN": {"on_each_member's_sign": {"agree": 4, "disagree": 0}, "on_each_pair's_order": {"agree": 6, "disagree": 0}, "mean_difference": -3.03, "mean_absolute_difference_as_percent_of_the_mean_size": 11.7, "mean_absolute_difference_in_changes_between_members_as_percent_of_their_mean_size": 5.8}, "RPBE against r2SCAN": {"on_each_member's_sign": {"agree": 4, "disagree": 0}, "on_each_pair's_order": {"agree": 6, "disagree": 0}, "mean_difference": -4.25, "mean_absolute_difference_as_percent_of_the_mean_size": 16.4, "mean_absolute_difference_in_changes_between_members_as_percent_of_their_mean_size": 2.6}}}, {"quantity": "the strain at the peak, in per cent", "methods_and_checks": [{"for": ["-2 GPa", "4 GPa", "8 GPa"], "about": "The ideal strength is the first peak of the true stress against the engineering strain, along a path that keeps the cell's periodicity and the symmetry that the load leaves. It is an upper bound for a crystal with no defects, and real ones usually fail far below it. Each functional followed its own path in VASP 6.6.1 (a patched build). Values of this sort haven't been checked against measurements."}, {"for": ["0 GPa"], "about": "The ideal strength is the first peak of the true stress against the engineering strain, along a path that keeps the cell's periodicity and the symmetry that the load leaves. It is an upper bound for a crystal with no defects, and real ones usually fail far below it. Each functional followed its own path in VASP 6.6.1 (a patched build). On the cases calculated so far, the main method missed its check against published measurements, most of them taken from abstracts or at second hand: the limit in tension should be at least the strength of the best whiskers, nanowires and sheets, and was 2.4 times that at the median of 31 axes. But it was over 10% below in 5, mostly fcc metals along [1 1 0], whose measurements are themselves doubtful. Over all, the order was right in 84% of the pairs whose measurements differ by over 30%."}], "members": [{"member": "-2 GPa", "note": "In r²SCAN the path becomes unstable at about 14.5% strain and 23.4 GPa, which is 98% of its highest stress, by a soft phonon at q = (0.5, 0.5, 0). Beyond that the crystal would leave this path. It may fail there, or turn into a less symmetric form that carries more, which wasn't followed.", "r2SCAN": 15.7, "PBEsol": 14.5, "RPBE": 15.0}, {"member": "0 GPa", "note": "In r²SCAN the path becomes unstable at about 14.5% strain and 24.4 GPa, which is 98% of its highest stress, by a soft phonon at q = (0.5, 0.5, 0). Beyond that the crystal would leave this path. It may fail there, or turn into a less symmetric form that carries more, which wasn't followed.", "r2SCAN": 15.7, "PBEsol": 14.5, "RPBE": 14.6}, {"member": "4 GPa", "note": "In r²SCAN the path becomes unstable at about 14.4% strain and 26.1 GPa, which is 98% of its highest stress, by a soft phonon at q = (0.5, 0.5, 0). Beyond that the crystal would leave this path. It may fail there, or turn into a less symmetric form that carries more, which wasn't followed.", "r2SCAN": 15.0, "PBEsol": 14.4, "RPBE": 14.4}, {"member": "8 GPa", "note": "In r²SCAN the path becomes unstable at about 14.4% strain and 27.9 GPa, which is 98% of its highest stress, by a soft phonon at q = (0.5, 0.5, 0). Beyond that the crystal would leave this path. It may fail there, or turn into a less symmetric form that carries more, which wasn't followed.", "r2SCAN": 15.0, "PBEsol": 14.4, "RPBE": 14.5}], "agreement": {"margin": 2.0, "all methods": {"on_each_member's_sign": {"agree": 4, "disagree": 0}, "on_each_pair's_order": {"agree": 0, "disagree": 0, "too_close_to_tell": 6}}, "PBEsol against r2SCAN": {"on_each_member's_sign": {"agree": 4, "disagree": 0}, "on_each_pair's_order": {"agree": 0, "disagree": 0, "too_close_to_tell": 6}, "mean_difference": -0.9, "mean_absolute_difference_as_percent_of_the_mean_size": 5.9, "mean_absolute_difference_in_changes_between_members_as_percent_of_their_mean_size": null}, "RPBE against r2SCAN": {"on_each_member's_sign": {"agree": 4, "disagree": 0}, "on_each_pair's_order": {"agree": 0, "disagree": 0, "too_close_to_tell": 6}, "mean_difference": -0.725, "mean_absolute_difference_as_percent_of_the_mean_size": 4.7, "mean_absolute_difference_in_changes_between_members_as_percent_of_their_mean_size": null}}}]}